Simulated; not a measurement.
{"formula": "La3Tc2O10", "space_group": "C2/m", "property": "magnetic ground state among collinear orders", "method": {"name": "r²SCAN", "program": "dft", "known_error": "On insulators without a U in our tests, it told rightly whether a magnet has a net moment or is an antiferromagnet in 124 of 135, missed measured ordered moments by 0.4 μB on average, and gave an order to 9 of 22 that really have none. Its competing phases and elements may have used any of our builds. Put on one zero, their energies agreed within 0.13 meV per atom in nine of ten, but about one magnetic run in fifty ended in another state."}, "notes": ["The moments are spins alone, and a site's is that within a sphere whose radius is about 0.4 of its atom's shortest bond.", "A label such as O3 counts that element's sites, in the structure's order."], "caution": "Some of these results are doubtful; see the notes after them.", "structure": {"cell": {"a": 7.859, "b": 7.801, "c": 7.14, "beta": 114.8}, "sites": [["La", "2a", 0, 0, 0], ["La", "4h", 0, 0.2586, 0.5], ["Tc", "4i", 0.3638, 0, 0.8274], ["O", "4i", 0.0953, 0, 0.7198], ["O", "4i", 0.3249, 0, 0.5261], ["O", "4i", 0.3532, 0, 0.0928], ["O", "8j", 0.1287, 0.2665, 0.2112]], "relaxed_in": "r²SCAN", "starting_structure": "a guess, made by putting other elements into another crystal's structure, and relaxing or resizing it with learned potentials"}, "values": {"magnetic_order": "antiferromagnetic", "kind_of_order_is_decided_in_this_method": true, "net_moment_μB_per_formula_unit": 0.0, "site_moments_μB": {"Tc": [0.21, -0.21], "O3": [0.04, -0.04]}, "list_of_orders": [{"order": "the ground state's order (spins opposed in half of the Tc–Tc pairs at 5.31 Å and none at 5.67 Å)", "energy_meV_per_magnetic_atom": -4.4}, {"order": "spins opposed in half of the Tc–Tc pairs at 5.31 Å and all at 5.67 Å", "energy_meV_per_magnetic_atom": -4.0}, {"order": "spins opposed in all of the Tc–Tc pairs at 5.31 Å and all at 5.67 Å", "energy_meV_per_magnetic_atom": -2.5}, {"order": "spins opposed in all of the Tc–Tc pairs at 5.31 Å and none at 5.67 Å", "energy_meV_per_magnetic_atom": -2.4}, {"order": "parallel spins", "energy_meV_per_magnetic_atom": 0}]}, "ground_state": {"method": "r²SCAN", "program": "dft", "energy_above_hull_meV_per_atom": 3}, "notes_on_the_results": {"notes": ["By their coarse meshes of k-points, the list's energies can be several meV off.", "Spins are parallel out to 2.50 Å, and opposed in half of the Tc–Tc pairs at 5.31 Å and in half at 5.54 Å. The spins form alternating (1 1 −1) layers, 4.9 Å apart.", "This is the lowest state found from 13 collinear starts. The list's distances and energies, per Tc, are from rougher runs with fewer k-points, on the structure relaxed from parallel spins. With the full k-points, and relaxed only where that promised a gain, this state lies 4.4 meV per Tc below parallel spins. Relaxing this order promised next to no gain, so its structure is the one to which the parallel start relaxed. The list leaves out further states, from −0.2 up.", "In r²SCAN, a gap as narrow as this crystal's is often half the real one, or less."]}}